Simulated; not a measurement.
{"series": "Wet etching by water, helped by NH₃, with 3 further water molecules: M(OH)₃–NHM(OH)₃", "what_changes": "the element M", "about": "These values are gathered from the members' own records, and the series may have further members that aren't given here. A pair of members is compared in the methods that have both. The methods disagree on it if two put it in opposite orders, each by more than any stated margin, and it's otherwise too close to tell if one is within that margin. Signs are counted likewise. A percentage is null where the mean size is within the margin. Agreement between methods doesn't show that they're right.", "quantities": [{"quantity": "the free-energy barrier at 25 °C, in kJ/mol, as the largest rise from the separate reactants, their complex or an intermediate", "methods_and_checks": ["Each cluster is a free molecule, whose name gives the bond that breaks after a dash, or as atoms 1 and 2 of its SMILES, and one step's rate isn't a film's etch rate. The functionals' values are def2-TZVPD single points by PySCF 2.15.1, in SMD water unless another continuum is named, on B3LYP-D4's structures, which a learned potential proposed, and with B3LYP-D4's vibrations. Any CCSD(T) is Psi4 1.11's DLPNO, with MP2's correction to the basis limit and ωB97M-V's solvation. The separate reactants are the cluster alone, and the etchant with its waters, each at 1 mol/L but for water, which is pure. Every method's barrier is along the path whose top is the lowest found by ωB97M-V, though it may start from a minimum beside that path, and every method's highest free energy is on that same path, which needn't be the lowest by the other methods. These calculations missed their check against measurements. ωB97M-V's barriers are 13 kJ/mol (17%) off on average for molecules in water, and order 49 of 53 clearly different pairs rightly, but its differences are about as far off as the measured ones are large. Against films' etch rates it's 27 kJ/mol (30%) off for Si, Ge and their compounds, and 44 (54%) too low for metals' oxides. It orders only 24 of 35 clear pairs of films rightly, and wrongly makes nitride faster than silica in dilute HF, and Ge slower than Si in H₂O₂.", "Water's own path also runs in such a bath, so a barrier above water's doesn't mean that this etchant slows the step.", {"for": ["Ti(OH)₃–NHTi(OH)₃"], "about": "A metal starts with at most four neighbours here, fewer than it has in many solids, and so may react far more easily than its film. Its levels include its uptake of water, which is taken to be fast, so they aren't like for like with a nonmetal's. It can take up only the case's own few waters, which it shares with any second metal, so it may still have too few."}], "members": [{"member": "Si(OH)₃–NHSi(OH)₃", "note": "Associative.", "ωB97M-V": 59.9, "PBE0-D3(BJ)": 53.1, "r²SCAN-D4": 47.4, "LC-ωPBE-D3(BJ)": 54.8, "ωB97M-V in C-PCM": 67.6}, {"member": "Ti(OH)₃–NHTi(OH)₃", "note": "Hydrolysis. The cluster's form has NH₂(Ti)(Ti) and O(Ti) in place of the named form's NH(Ti)(Ti) and OH(Ti), since none was found that is clearly lower by ωB97M-V.", "ωB97M-V": 16.2, "PBE0-D3(BJ)": 21.7, "r²SCAN-D4": 11.7, "LC-ωPBE-D3(BJ)": 24.0, "ωB97M-V in C-PCM": 6.4}], "agreement": {"margin": 4.0, "all methods": {"on_each_member's_sign": {"agree": 2, "disagree": 0}, "on_each_pair's_order": {"agree": 1, "disagree": 0}}, "PBE0-D3(BJ) against ωB97M-V": {"on_each_member's_sign": {"agree": 2, "disagree": 0}, "on_each_pair's_order": {"agree": 1, "disagree": 0}, "mean_difference": -0.65, "mean_absolute_difference_as_percent_of_the_mean_size": 16.2, "mean_absolute_difference_in_changes_between_members_as_percent_of_their_mean_size": 28.1}, "r²SCAN-D4 against ωB97M-V": {"on_each_member's_sign": {"agree": 2, "disagree": 0}, "on_each_pair's_order": {"agree": 1, "disagree": 0}, "mean_difference": -8.5, "mean_absolute_difference_as_percent_of_the_mean_size": 22.3, "mean_absolute_difference_in_changes_between_members_as_percent_of_their_mean_size": 18.3}, "LC-ωPBE-D3(BJ) against ωB97M-V": {"on_each_member's_sign": {"agree": 2, "disagree": 0}, "on_each_pair's_order": {"agree": 1, "disagree": 0}, "mean_difference": 1.35, "mean_absolute_difference_as_percent_of_the_mean_size": 17.0, "mean_absolute_difference_in_changes_between_members_as_percent_of_their_mean_size": 29.5}, "ωB97M-V in C-PCM against ωB97M-V": {"on_each_member's_sign": {"agree": 2, "disagree": 0}, "on_each_pair's_order": {"agree": 1, "disagree": 0}, "mean_difference": -1.05, "mean_absolute_difference_as_percent_of_the_mean_size": 23.0, "mean_absolute_difference_in_changes_between_members_as_percent_of_their_mean_size": 40.0}}}, {"quantity": "the path's highest free energy above the separate reactants at 25 °C, in kJ/mol", "methods_and_checks": ["Each cluster is a free molecule, whose name gives the bond that breaks after a dash, or as atoms 1 and 2 of its SMILES, and one step's rate isn't a film's etch rate. The functionals' values are def2-TZVPD single points by PySCF 2.15.1, in SMD water unless another continuum is named, on B3LYP-D4's structures, which a learned potential proposed, and with B3LYP-D4's vibrations. Any CCSD(T) is Psi4 1.11's DLPNO, with MP2's correction to the basis limit and ωB97M-V's solvation. The separate reactants are the cluster alone, and the etchant with its waters, each at 1 mol/L but for water, which is pure. Every method's barrier is along the path whose top is the lowest found by ωB97M-V, though it may start from a minimum beside that path, and every method's highest free energy is on that same path, which needn't be the lowest by the other methods. These calculations missed their check against measurements. ωB97M-V's barriers are 13 kJ/mol (17%) off on average for molecules in water, and order 49 of 53 clearly different pairs rightly, but its differences are about as far off as the measured ones are large. Against films' etch rates it's 27 kJ/mol (30%) off for Si, Ge and their compounds, and 44 (54%) too low for metals' oxides. It orders only 24 of 35 clear pairs of films rightly, and wrongly makes nitride faster than silica in dilute HF, and Ge slower than Si in H₂O₂.", "Water's own path also runs in such a bath, so a barrier above water's doesn't mean that this etchant slows the step.", {"for": ["Ti(OH)₃–NHTi(OH)₃"], "about": "A metal starts with at most four neighbours here, fewer than it has in many solids, and so may react far more easily than its film. Its levels include its uptake of water, which is taken to be fast, so they aren't like for like with a nonmetal's. It can take up only the case's own few waters, which it shares with any second metal, so it may still have too few."}], "members": [{"member": "Si(OH)₃–NHSi(OH)₃", "ωB97M-V": 59.9, "PBE0-D3(BJ)": 53.1, "r²SCAN-D4": 44.8, "LC-ωPBE-D3(BJ)": 54.8, "ωB97M-V in C-PCM": 67.6}, {"member": "Ti(OH)₃–NHTi(OH)₃", "ωB97M-V": -20.4, "PBE0-D3(BJ)": -19.9, "r²SCAN-D4": -33.1, "LC-ωPBE-D3(BJ)": -16.0, "ωB97M-V in C-PCM": -34.8}], "agreement": {"margin": 4.0, "all methods": {"on_each_member's_sign": {"agree": 2, "disagree": 0}, "on_each_pair's_order": {"agree": 1, "disagree": 0}}, "PBE0-D3(BJ) against ωB97M-V": {"on_each_member's_sign": {"agree": 2, "disagree": 0}, "on_each_pair's_order": {"agree": 1, "disagree": 0}, "mean_difference": -3.15, "mean_absolute_difference_as_percent_of_the_mean_size": 9.1, "mean_absolute_difference_in_changes_between_members_as_percent_of_their_mean_size": 9.1}, "r²SCAN-D4 against ωB97M-V": {"on_each_member's_sign": {"agree": 2, "disagree": 0}, "on_each_pair's_order": {"agree": 1, "disagree": 0}, "mean_difference": -13.9, "mean_absolute_difference_as_percent_of_the_mean_size": 34.6, "mean_absolute_difference_in_changes_between_members_as_percent_of_their_mean_size": 3.0}, "LC-ωPBE-D3(BJ) against ωB97M-V": {"on_each_member's_sign": {"agree": 2, "disagree": 0}, "on_each_pair's_order": {"agree": 1, "disagree": 0}, "mean_difference": -0.35, "mean_absolute_difference_as_percent_of_the_mean_size": 11.8, "mean_absolute_difference_in_changes_between_members_as_percent_of_their_mean_size": 11.8}, "ωB97M-V in C-PCM against ωB97M-V": {"on_each_member's_sign": {"agree": 2, "disagree": 0}, "on_each_pair's_order": {"agree": 1, "disagree": 0}, "mean_difference": -3.35, "mean_absolute_difference_as_percent_of_the_mean_size": 27.5, "mean_absolute_difference_in_changes_between_members_as_percent_of_their_mean_size": 27.5}}}]}